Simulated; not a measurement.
{"formula": "CaGa6Se10", "space_group": "C2", "property": "band gap", "method": {"name": "HSE06, without phonons or spin–orbit coupling, but for the values that name the coupling", "program": "dft", "known_error": "In our tests on 150 semiconductors to which it gave 1 to 4 eV, HSE06 missed the measured gap by 0.3 eV on average, and was up to about 1 eV too narrow in ionic ones."}, "structure": {"cell": {"a": 13.613, "b": 13.5, "c": 9.466, "beta": 89.81}, "sites": [["Ca", "4c", 0.1303, -0.0018, 0.2471], ["Ga", "4c", 0.0413, 0.3384, 0.1666], ["Ga", "4c", 0.0463, 0.8224, 0.6696], ["Ga", "4c", 0.1433, 0.1455, 0.9237], ["Ga", "4c", 0.2071, 0.759, 0.3782], ["Ga", "4c", 0.2186, 0.4728, 0.3402], ["Ga", "4c", 0.245, 0.7137, 0.7571], ["Se", "2a", 0, 0.0479, 0], ["Se", "2b", 0, 0.9483, 0.5], ["Se", "4c", 0.0616, 0.5012, 0.2455], ["Se", "4c", 0.0925, 0.7855, 0.1872], ["Se", "4c", 0.0909, 0.2124, 0.331], ["Se", "4c", 0.1249, 0.3227, 0.9306], ["Se", "4c", 0.1231, 0.675, 0.5724], ["Se", "4c", 0.1759, 0.1234, 0.6713], ["Se", "4c", 0.1793, 0.8755, 0.8247], ["Se", "4c", 0.2091, 0.4131, 0.5811], ["Se", "4c", 0.22, 0.5923, 0.9362]], "relaxed_in": "r²SCAN+rVV10", "starting_structure": "a guess, made by putting other elements into another crystal's structure, and relaxing or resizing it with learned potentials"}, "values": {"band_gap_eV": 2.45, "gap_type": "direct", "valence_top_at": "Γ", "conduction_bottom_at": "Γ", "least_direct_gap_eV": 2.45, "band_gap_with_spin_orbit_eV": 2.41}, "ground_state": {"method": "r²SCAN+rVV10", "program": "dft", "energy_above_hull_meV_per_atom": 8, "band_gap_eV": 1.91, "magnetic_order": "none"}, "notes_on_the_results": {"notes": ["The gap with spin–orbit coupling is HSE06's, less the 0.04 eV that the coupling takes from the gap in r²SCAN on this structure."]}, "run_times": {"this_property": ["HSE06 single point with band energies (34 atoms, 12 k-points, bands at 6 k-points): 2.5 min on 32 vCPUs (Intel Xeon).", "r²SCAN single point, 2 runs (34 atoms): 41 s (48 k-points) and 46 s (18 k-points) on 16 vCPUs (Intel Xeon).", "r²SCAN single point with band energies, 2 runs (34 atoms, 18 k-points): 49 s (bands at 5 k-points) and 89 s (bands at 48 k-points) on 16 vCPUs (Intel Xeon).", "r²SCAN+SOC single point with band energies (34 atoms, 18 k-points, with a search for the band edges over many further k-points): 9.6 min on 16 vCPUs (Intel Xeon).", "Together these used 4.9 vCPU-hours.", "Of these, the runs added for a study of the band edges with spin–orbit coupling (methods run: r²SCAN, r²SCAN+SOC) used 3.6 vCPU-hours.", "A calculation may also rest on runs that weren't added for it."]}}